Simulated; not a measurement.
{"material": "R-3m B₆P(10-11) on P-4m2 AlInAs₂(112) [zincblende (110)]", "family": "junctions of semiconductors and insulators", "design": {"substrate": "AlInAs2", "film": "B6P", "fit": 1}, "method": "One abrupt interface between two stoichiometric slabs in vacuum, at 0 K, with the film strained to the substrate. Indices are on the axes of each space group's standard setting. Each crystal was relaxed beforehand in r²SCAN+rVV10 in VASP. The learned potential PET-MAD ranked its faces and endings, and with D3 chose the arrangement, and but for magnetic metals and some other magnets set the film's thinning and inner displacements and each slab's far face, which DFT holds as they are. r²SCAN+rVV10 in our DFT code (PAW, 480 eV, dipole correction) relaxed up to 6 Å on each side of the interface, and the same atoms of each slab alone, for up to three pairs of endings. The values are those of the pair with the highest work of separation less the cost of its two cuts, which is the potential's less what the bare slabs gain in DFT. Band edges are those of the unstrained bulk crystals in HSE06, plus any spin–orbit shift from r²SCAN in VASP, lined up by the atoms' potentials in each slab's middle, and followed to the interface along any field there.", "check_against_measurements": {"summary": "The valence offsets were compared with published measurements on 103 pairs, whatever face was measured, and the conduction offsets on 40, many of them derived from measured gaps. They were 0.91 and 0.93 eV off (root mean square). Half of the valence offsets were within 0.38 eV, but 19 missed by over 1 eV, and the worst by 3.9 eV. Sorted afterwards, those with a face that is said to be made neutral by a partly filled plane, or with a warning of a field, did no better than predicting no change, and those with a gap of over 6 eV were about 1.2 eV off. The work and the dipole are unchecked. About a fifth of the library was added after this comparison: most of its magnets, ordered alloys and semimetals, every crystal of over 24 atoms, and those with Pr, Nd or a noble gas.", "properties": {"valence offset": {"bar": "missed, with a mean error in a change of 0.92 eV, against a bar of 0.35 and 1.76 for predicting no change", "least_change_taken_as_resolved": "0.95 eV"}, "conduction offset": {"bar": "missed, with a mean error in a change of 0.70 eV, against a bar of 0.35 and 1.42 for predicting no change", "least_change_taken_as_resolved": "0.95 eV"}}}, "warnings": ["AlInAs₂ is a small ordered cell, which stands for a crystal whose mixed atoms are usually disordered. Its gap and band edges may differ from a random one's by a few tenths of an eV.", "Nothing tests how far the two crystals would react in time, or whether this interface could be grown. Other faces, endings or oxygen contents can give very different values."], "caution": "Some of these results are doubtful; see the notes after them.", "substrate": {"formula": "AlInAs2", "space_group": "P-4m2", "lattice_lengths_A": [4.14, 4.14, 5.898], "face": "(112)", "cells_in_the_ending": 1, "outer_planes_before_relaxing": "AlInAs₂, AlInAs₂ at 2.2 Å", "on_the_relaxed_bare_face": "each element's outermost atom lies at a depth of 0.0 Å for As, 0.7 Å for In and 0.8 Å for Al", "hse06_gap_eV": 1.4, "r2scan_rvv10_gap_without_spin_orbit_coupling_eV": 1.22, "spin_orbit_coupling_included": true, "bare_ionisation_energy_eV": 5.35, "bare_electron_affinity_eV": 3.95}, "film": {"formula": "B6P", "space_group": "R-3m", "lattice_lengths_A": [5.972, 5.972, 11.814], "face": "(10-11)", "cells_in_the_ending": 1, "outer_planes_before_relaxing": "P, B₂ at 0.5 Å, B₂ at 1.0 Å, B₄ at 1.9 Å", "on_the_relaxed_bare_face": "each element's outermost atom lies at a depth of 0.0 Å for P and 0.7 Å for B", "note": "The lattice lengths are the unstrained crystal's, and the bare levels the strained film's.", "hse06_gap_eV": 3.2, "r2scan_rvv10_gap_without_spin_orbit_coupling_eV": 2.64, "spin_orbit_coupling_included": false, "bare_ionisation_energy_eV": 7.02, "bare_electron_affinity_eV": 3.82}, "fit": "2 cells of B₆P(10-11) on 1 of AlInAs₂(112), with [1-210] along [1-10], in 48.7 Å² and 156 atoms; the film is strained by −2.0% and −3.3% in the plane and +1.0% along its normal", "values": {"valence_offset_eV": -0.66, "conduction_offset_eV": 1.15, "work_of_separation_J_per_m2": 2.24, "shortest_distance_across_A": 2.11, "interface_dipole_eV": 1.01, "alignment": "straddling (type I), with the lower conduction edge in AlInAs₂ and the higher valence edge in AlInAs₂"}, "standard_errors": {}, "definitions": {"valence_offset_eV": "The film's valence edge less the substrate's.", "conduction_offset_eV": "The film's conduction edge less the substrate's.", "work_of_separation_J_per_m2": "The energy to part the interface into two relaxed slabs, with the film still strained.", "shortest_distance_across_A": "The shortest distance between an atom of the substrate and one of the film.", "interface_dipole_eV": "How far joining raises the film's levels against the substrate's, from where a common vacuum level puts them."}, "search": ["the learned potential PET-MAD, with D3's dispersion, relaxed 32 placings, and has a work of separation of 2.36 J/m² for this one", "AlInAs₂ ends, before relaxing and in one cell of its face, in AlInAs₂, AlInAs₂ at 2.2 Å", "B₆P ends, before relaxing and in one cell of its face, in P, B₂ at 0.5 Å, B₂ at 1.0 Å, B₄ at 1.9 Å", "AlInAs₂'s indices are on its ordered cell's axes, and its (112) is the (110) face of its parent zincblende"], "other_endings": [], "bonding": "shortest distance across 2.11 Å (B–As, the film's atom first); contacts within 1.17 times their covalent radii and 0.7 Å of both atoms' shortest: B–As 2.1 per nm² at 2.11 Å, B–In 2.1 per nm² at 2.24 Å, P–As 2.1 per nm² at 2.31 Å, P–Al 2.1 per nm² at 2.36 Å", "structure": {"cell_A": [[5.855, 0.0, 0.0], [0.0, 8.311, 0.0], [0.0, 0.0, 56.0]], "symbols": "As In Al As As In Al As As In Al As As In Al As As In Al As As In Al As As In Al As As In Al As As In Al As As In Al As As In Al As P B B B B B B B B B B B B P P B B B B B B B B B B B B P P B B B B B B B B B B B B P P B B B B B B B B B B B B P P B B B B B B B B B B B B P P B B B B B B B B B B B B P P B B B B B B B B B B B B P P B B B B B B B B B B B B P", "substrate_atoms": 44, "positions_from_the_learned_potential_A": [[4.31, 1.82, 7.37], [5.43, 4.05, 8.13], [5.42, 8.14, 8.17], [4.11, 6.2, 7.54], [1.46, 8.08, 9.69], [2.95, 1.93, 9.64], [2.93, 6.1, 9.7], [1.48, 4.1, 9.88], [4.37, 6.02, 11.73], [5.83, 8.2, 11.87], [5.84, 4.03, 11.86], [4.35, 2.05, 11.9], [1.46, 3.96, 13.83], [2.93, 6.12, 13.92], [2.93, 1.97, 13.92], [1.46, 8.29, 14.0], [4.39, 1.9, 15.9], [5.85, 4.06, 15.99], [0.0, 8.22, 15.99], [4.39, 6.23, 16.08], [1.46, 8.14, 17.98], [2.93, 2.0, 18.07], [2.93, 6.16, 18.07], [1.46, 4.17, 18.16], [4.39, 6.08, 20.06], [0.0, 8.25, 20.15], [5.85, 4.09, 20.15], [4.39, 2.11, 20.24], [1.46, 4.02, 22.14], [2.93, 6.19, 22.23], [2.93, 2.03, 22.23], [1.46, 0.04, 22.32], [4.38, 1.95, 24.23], [5.83, 4.11, 24.27], [5.83, 8.29, 24.28], [4.39, 6.29, 24.4], [1.41, 8.21, 26.27], [2.94, 1.99, 26.44], [2.86, 6.25, 26.35], [1.52, 4.2, 26.36], [4.51, 6.25, 28.18], [0.28, 0.07, 28.62], [5.82, 4.07, 28.2], [4.43, 2.09, 28.58], [3.9, 4.77, 48.63], [3.9, 2.12, 47.93], [3.9, 0.4, 47.81], [5.36, 1.15, 47.48], [2.44, 1.15, 47.48], [2.93, 2.61, 46.57], [4.87, 2.61, 46.57], [4.8, 8.04, 46.5], [3.01, 8.04, 46.5], [2.51, 1.17, 45.67], [5.29, 1.17, 45.67], [3.9, 2.08, 45.21], [3.9, 0.34, 45.01], [3.9, 5.23, 44.6], [3.9, 3.23, 43.7], [3.9, 8.14, 43.32], [3.9, 6.38, 43.11], [2.34, 3.15, 42.64], [5.46, 3.14, 42.64], [2.99, 0.46, 41.83], [4.81, 0.46, 41.83], [1.89, 1.71, 41.7], [0.06, 1.71, 41.7], [5.47, 3.16, 40.89], [2.35, 3.18, 40.89], [3.9, 8.25, 40.42], [3.9, 6.49, 40.21], [3.9, 3.08, 39.83], [3.9, 1.08, 38.92], [3.9, 5.99, 38.54], [3.9, 4.23, 38.33], [2.34, 1.0, 37.86], [5.46, 0.99, 37.85], [0.06, 2.46, 37.04], [1.89, 2.46, 37.04], [4.81, 3.71, 36.92], [2.99, 3.71, 36.92], [5.47, 1.01, 36.1], [2.35, 1.03, 36.11], [3.9, 6.1, 35.64], [3.9, 4.34, 35.42], [3.9, 0.95, 35.02], [3.9, 7.28, 34.15], [3.89, 3.72, 33.83], [3.89, 2.0, 33.41], [5.28, 2.95, 33.07], [2.51, 2.94, 33.02], [3.0, 4.48, 32.5], [4.8, 4.49, 32.55], [4.86, 1.64, 31.92], [2.96, 1.64, 31.88], [2.53, 3.29, 31.25], [5.32, 3.32, 31.35], [3.92, 4.31, 31.05], [3.95, 2.51, 30.57], [3.91, 6.17, 30.4], [0.98, 0.61, 48.63], [0.97, 6.28, 47.93], [0.98, 4.56, 47.81], [2.43, 5.31, 47.48], [5.37, 5.3, 47.48], [0.0, 6.76, 46.57], [1.95, 6.76, 46.57], [1.87, 3.88, 46.5], [0.08, 3.88, 46.5], [5.44, 5.32, 45.67], [2.36, 5.32, 45.67], [0.97, 6.24, 45.21], [0.97, 4.49, 45.01], [0.97, 1.08, 44.6], [0.98, 7.39, 43.7], [0.97, 3.99, 43.32], [0.98, 2.22, 43.11], [5.27, 7.31, 42.64], [2.53, 7.29, 42.64], [0.06, 4.61, 41.83], [1.89, 4.61, 41.83], [4.81, 5.86, 41.7], [2.99, 5.86, 41.7], [2.54, 7.32, 40.89], [5.27, 7.34, 40.89], [0.98, 4.09, 40.42], [0.98, 2.33, 40.21], [0.97, 7.24, 39.83], [0.98, 5.24, 38.92], [0.97, 1.84, 38.54], [0.98, 0.07, 38.33], [5.27, 5.16, 37.86], [2.53, 5.14, 37.85], [2.99, 6.62, 37.04], [4.81, 6.62, 37.04], [1.89, 7.87, 36.92], [0.06, 7.87, 36.92], [2.54, 5.17, 36.1], [5.27, 5.19, 36.11], [0.98, 1.94, 35.64], [0.98, 0.18, 35.42], [0.98, 5.11, 35.09], [0.98, 3.07, 34.13], [0.99, 8.11, 33.67], [0.99, 6.38, 33.7], [2.37, 7.24, 33.06], [5.46, 7.23, 33.1], [0.05, 0.24, 32.0], [1.91, 0.25, 31.96], [1.91, 5.71, 32.45], [0.05, 5.7, 32.48], [5.43, 6.91, 31.35], [2.35, 6.93, 31.26], [0.94, 7.73, 30.66], [0.96, 5.91, 31.01], [0.96, 4.03, 30.33]], "relaxed_positions_A": [[4.31, 1.82, 7.37], [5.43, 4.05, 8.13], [5.42, 8.14, 8.17], [4.11, 6.2, 7.54], [1.46, 8.08, 9.69], [2.95, 1.93, 9.64], [2.93, 6.1, 9.7], [1.48, 4.1, 9.88], [4.37, 6.02, 11.73], [5.83, 8.2, 11.87], [5.84, 4.03, 11.86], [4.35, 2.05, 11.9], [1.46, 3.96, 13.83], [2.93, 6.12, 13.92], [2.93, 1.97, 13.92], [1.46, 8.29, 14.0], [4.39, 1.9, 15.9], [5.85, 4.06, 15.99], [0.0, 8.22, 15.99], [4.39, 6.23, 16.08], [1.46, 8.14, 17.98], [2.93, 2.0, 18.07], [2.93, 6.16, 18.07], [1.46, 4.17, 18.16], [4.39, 6.08, 20.06], [0.0, 8.25, 20.15], [5.85, 4.09, 20.15], [4.39, 2.11, 20.24], [1.46, 4.02, 22.14], [2.93, 6.19, 22.23], [2.93, 2.03, 22.23], [1.46, 0.04, 22.32], [4.37, 1.95, 24.24], [5.83, 4.11, 24.27], [5.83, 8.29, 24.29], [4.39, 6.29, 24.4], [1.42, 8.21, 26.27], [2.93, 2.0, 26.43], [2.87, 6.25, 26.35], [1.52, 4.2, 26.36], [4.52, 6.24, 28.19], [0.31, 0.07, 28.62], [5.82, 4.05, 28.21], [4.41, 2.07, 28.59], [3.91, 4.77, 48.67], [3.9, 2.13, 47.97], [3.9, 0.41, 47.85], [5.36, 1.15, 47.52], [2.44, 1.15, 47.52], [2.93, 2.61, 46.61], [4.87, 2.61, 46.61], [4.8, 8.04, 46.54], [3.01, 8.04, 46.54], [2.51, 1.17, 45.71], [5.29, 1.17, 45.71], [3.9, 2.08, 45.24], [3.9, 0.34, 45.05], [3.9, 5.24, 44.64], [3.9, 3.24, 43.74], [3.9, 8.15, 43.36], [3.9, 6.38, 43.15], [2.34, 3.16, 42.68], [5.46, 3.14, 42.68], [2.99, 0.46, 41.87], [4.81, 0.46, 41.87], [1.89, 1.71, 41.74], [0.06, 1.71, 41.74], [5.47, 3.17, 40.93], [2.35, 3.18, 40.93], [3.9, 8.25, 40.46], [3.91, 6.49, 40.25], [3.9, 3.09, 39.87], [3.9, 1.09, 38.96], [3.9, 6.0, 38.58], [3.9, 4.23, 38.37], [2.34, 1.01, 37.9], [5.46, 0.99, 37.89], [0.06, 2.46, 37.08], [1.89, 2.47, 37.08], [4.82, 3.72, 36.96], [2.99, 3.71, 36.96], [5.47, 1.02, 36.14], [2.35, 1.03, 36.15], [3.9, 6.1, 35.67], [3.91, 4.34, 35.46], [3.9, 0.95, 35.05], [3.9, 7.28, 34.18], [3.89, 3.72, 33.86], [3.9, 2.0, 33.45], [5.28, 2.95, 33.1], [2.51, 2.94, 33.06], [3.01, 4.48, 32.53], [4.79, 4.49, 32.56], [4.86, 1.64, 31.95], [2.96, 1.63, 31.91], [2.52, 3.29, 31.29], [5.32, 3.31, 31.37], [3.92, 4.3, 31.07], [3.95, 2.5, 30.61], [3.91, 6.17, 30.41], [0.98, 0.62, 48.67], [0.97, 6.28, 47.97], [0.98, 4.56, 47.85], [2.44, 5.31, 47.52], [5.37, 5.31, 47.52], [0.0, 6.76, 46.61], [1.95, 6.76, 46.61], [1.87, 3.88, 46.54], [0.08, 3.88, 46.54], [5.44, 5.33, 45.71], [2.36, 5.33, 45.71], [0.97, 6.24, 45.24], [0.97, 4.49, 45.05], [0.98, 1.08, 44.64], [0.98, 7.39, 43.74], [0.97, 3.99, 43.36], [0.98, 2.23, 43.15], [5.27, 7.31, 42.68], [2.53, 7.3, 42.68], [0.06, 4.61, 41.87], [1.89, 4.62, 41.87], [4.82, 5.87, 41.74], [2.99, 5.86, 41.74], [2.54, 7.32, 40.93], [5.27, 7.34, 40.93], [0.98, 4.1, 40.46], [0.98, 2.33, 40.25], [0.98, 7.24, 39.87], [0.98, 5.24, 38.96], [0.97, 1.84, 38.58], [0.98, 0.08, 38.37], [5.27, 5.16, 37.9], [2.53, 5.15, 37.89], [2.99, 6.62, 37.08], [4.81, 6.62, 37.08], [1.89, 7.87, 36.96], [0.06, 7.87, 36.96], [2.54, 5.17, 36.14], [5.27, 5.19, 36.15], [0.98, 1.95, 35.67], [0.98, 0.18, 35.46], [0.98, 5.11, 35.12], [0.98, 3.07, 34.17], [0.99, 8.1, 33.71], [0.99, 6.38, 33.73], [2.37, 7.23, 33.08], [5.46, 7.23, 33.11], [0.05, 0.26, 32.03], [1.9, 0.26, 31.99], [1.91, 5.7, 32.46], [0.05, 5.7, 32.5], [5.43, 6.92, 31.36], [2.35, 6.93, 31.29], [0.95, 7.74, 30.67], [0.96, 5.9, 31.03], [0.97, 4.02, 30.35]], "largest_force_eV_per_A": 0.027}, "notes_on_the_results": {"warnings": ["Alone, the slab of B₆P has states deep in its gap, as a face that isn't fully reconstructed does. Its bare levels, the dipole and the work may therefore be far from a real surface's, and so may the line-up where the crystals hardly bond."]}, "run_times": ["structure search with the learned potential PET-MAD and D3 (156 atoms): 329 s on 16 vCPUs (Intel Xeon).", "r²SCAN+rVV10 potentials and edges of a bulk crystal in our DFT code, 2 runs (4 to 14 atoms): 3 to 4 s each on 16 vCPUs (AMD EPYC).", "HSE06 band edges of a bulk crystal in our DFT code, 2 runs (4 to 14 atoms): 7 to 8 s each on 16 vCPUs (AMD EPYC).", "r²SCAN+rVV10 relaxation of a slab in our DFT code, 3 runs (44 to 156 atoms): 70 to 449 s each on 16 vCPUs (Intel Xeon).", "r²SCAN+rVV10 single point of a slab in our DFT code, 3 runs (44 to 156 atoms): 29 to 323 s each on 16 vCPUs (AMD EPYC, Intel Xeon)."]}